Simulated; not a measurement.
{"material": "Pnma SrV₂O₆(001) on F-43m AlAs(110)", "family": "junctions of semiconductors and insulators", "design": {"substrate": "AlAs", "film": "SrV2O6", "fit": 1}, "method": "One abrupt interface between two stoichiometric slabs in vacuum, at 0 K, with the film strained to the substrate. Indices are on the axes of each space group's standard setting. Each crystal was relaxed beforehand in r²SCAN+rVV10 in VASP. The learned potential PET-MAD ranked its faces and endings, and with D3 chose the arrangement, and but for magnetic metals and some other magnets set the film's thinning and inner displacements and each slab's far face, which DFT holds as they are. r²SCAN+rVV10 in our DFT code (PAW, 480 eV, dipole correction) relaxed up to 6 Å on each side of the interface, and the same atoms of each slab alone, for up to three pairs of endings. The values are those of the pair with the highest work of separation less the cost of its two cuts, which is the potential's less what the bare slabs gain in DFT. Band edges are those of the unstrained bulk crystals in HSE06, plus any spin–orbit shift from r²SCAN in VASP, lined up by the atoms' potentials in each slab's middle, and followed to the interface along any field there.", "check_against_measurements": {"summary": "The valence offsets were compared with published measurements on 103 pairs, whatever face was measured, and the conduction offsets on 40, many of them derived from measured gaps. They were 0.91 and 0.93 eV off (root mean square). Half of the valence offsets were within 0.38 eV, but 19 missed by over 1 eV, and the worst by 3.9 eV. Sorted afterwards, those with a face that is said to be made neutral by a partly filled plane, or with a warning of a field, did no better than predicting no change, and those with a gap of over 6 eV were about 1.2 eV off. The work and the dipole are unchecked. About a fifth of the library was added after this comparison: most of its magnets, ordered alloys and semimetals, every crystal of over 24 atoms, and those with Pr, Nd or a noble gas.", "properties": {"valence offset": {"bar": "missed, with a mean error in a change of 0.92 eV, against a bar of 0.35 and 1.76 for predicting no change", "least_change_taken_as_resolved": "0.95 eV"}, "conduction offset": {"bar": "missed, with a mean error in a change of 0.70 eV, against a bar of 0.35 and 1.42 for predicting no change", "least_change_taken_as_resolved": "0.95 eV"}}}, "known_limit": "Our DFT code often warns that a k-mesh, which is shifted off Γ, lacks the crystal's symmetry. For 107 bulk crystals with that warning, the HSE06 gaps were within 0.1 eV of VASP's. Its effect on the slabs is untested.", "warnings": ["Only those faces of SrV₂O₆ that have small cells were tried, so it may have one of lower energy.", "Nothing tests how far the two crystals would react in time, or whether this interface could be grown. Other faces, endings or oxygen contents can give very different values."], "caution": "Some of these results are doubtful; see the notes after them.", "substrate": {"formula": "AlAs", "space_group": "F-43m", "lattice_lengths_A": [5.667, 5.667, 5.667], "face": "(110)", "cells_in_the_ending": 1, "outer_planes_before_relaxing": "AlAs, AlAs at 2.0 Å", "on_the_relaxed_bare_face": "each element's outermost atom lies at a depth of 0.0 Å for As and 0.7 Å for Al", "hse06_gap_eV": 1.98, "r2scan_rvv10_gap_without_spin_orbit_coupling_eV": 1.76, "spin_orbit_coupling_included": true, "bare_ionisation_energy_eV": 5.74, "bare_electron_affinity_eV": 3.76}, "film": {"formula": "SrV2O6", "space_group": "Pnma", "lattice_lengths_A": [9.663, 3.646, 12.536], "face": "(001)", "cells_in_the_ending": 1, "outer_planes_before_relaxing": "O, VO₂ at 0.7 Å, SrVO at 1.2 Å, O at 2.4 Å", "on_the_relaxed_bare_face": "each element's outermost atom lies at a depth of 0.0 Å for O, 0.6 Å for V and 1.1 Å for Sr", "note": "The lattice lengths are the unstrained crystal's, and the bare levels the strained film's.", "hse06_gap_eV": 4.21, "r2scan_rvv10_gap_without_spin_orbit_coupling_eV": 2.97, "spin_orbit_coupling_included": true, "bare_ionisation_energy_eV": 8.19, "bare_electron_affinity_eV": 3.98}, "fit": "2 cells of SrV₂O₆(001) on 3 of AlAs(110), with [010] along [1-1-2], in 68.1 Å² and 162 atoms; the film is strained by +1.6% and −4.8% in the plane and +2.5% along its normal", "values": {"valence_offset_eV": -3.7, "conduction_offset_eV": -1.47, "work_of_separation_J_per_m2": 0.64, "shortest_distance_across_A": 1.8, "interface_dipole_eV": -1.26, "alignment": "staggered (type II), with the lower conduction edge in SrV₂O₆ and the higher valence edge in AlAs"}, "standard_errors": {"valence_offset_eV": 0.2, "conduction_offset_eV": 0.2, "interface_dipole_eV": 0.2}, "definitions": {"valence_offset_eV": "The film's valence edge less the substrate's.", "conduction_offset_eV": "The film's conduction edge less the substrate's.", "work_of_separation_J_per_m2": "The energy to part the interface into two relaxed slabs, with the film still strained.", "shortest_distance_across_A": "The shortest distance between an atom of the substrate and one of the film.", "interface_dipole_eV": "How far joining raises the film's levels against the substrate's, from where a common vacuum level puts them.", "standard_errors": "Rough allowances for tied endings, a field in a slab, charge in r²SCAN's bands or a semimetal's gap on the k-mesh. They aren't statistical, and leave out the method's own error."}, "search": ["the learned potential PET-MAD, with D3's dispersion, relaxed 32 placings, and has a work of separation of 0.72 J/m² for this one", "AlAs ends, before relaxing and in one cell of its face, in AlAs, AlAs at 2.0 Å", "SrV₂O₆ ends, before relaxing and in one cell of its face, in O, VO₂ at 0.7 Å, SrVO at 1.2 Å, O at 2.4 Å"], "other_endings": [], "bonding": "shortest distance across 1.80 Å (O–Al, the film's atom first); contacts within 1.17 times their covalent radii and 0.7 Å of both atoms' shortest: O–Al 2.9 per nm² at 1.80–1.88 Å, V–As 1.5 per nm² at 2.98 Å, Sr–As 1.5 per nm² at 3.42 Å", "structure": {"cell_A": [[4.007, 5.667, 0.0], [-8.015, 5.667, 0.0], [0.0, 0.0, 50.4]], "symbols": "Al As Al As Al As Al As Al As Al As Al As Al As Al As Al As Al As Al As Al As Al As Al As Al As Al As Al As Al As Al As Al As Al As Al As Al As Al As Al As Al As O O V O O Sr V O O O O V Sr O O V O O O O V O O Sr V O O O O V Sr O O V O O O O V O O Sr V O O O O V Sr O O V O O O O V O O Sr V O O O O V Sr O O V O O O O V O O Sr V O O O O V Sr O O V O O O O V O O Sr V O O O O V Sr O O V O O", "substrate_atoms": 54, "positions_from_the_learned_potential_A": [[-4.01, 5.24, 7.49], [-2.01, 9.75, 6.81], [-2.0, 8.52, 8.93], [-4.01, 7.09, 9.04], [-4.01, 5.65, 11.05], [-2.0, 9.89, 11.01], [-2.0, 8.5, 13.03], [-4.01, 7.08, 13.03], [-4.01, 5.67, 15.03], [-6.01, 4.25, 15.03], [-2.0, 8.5, 17.04], [-4.01, 7.08, 17.04], [-3.99, 5.64, 19.0], [-1.98, 9.88, 19.05], [-1.94, 8.53, 21.18], [-3.98, 7.16, 20.91], [-4.06, 5.36, 22.49], [-2.05, 9.94, 23.17], [-4.01, 10.91, 7.49], [2.0, 4.08, 6.81], [2.0, 2.85, 8.93], [-0.0, 1.43, 9.04], [-4.01, 11.32, 11.05], [2.0, 4.22, 11.01], [2.0, 2.83, 13.03], [0.0, 1.42, 13.03], [0.0, 0.0, 15.03], [2.0, 4.25, 15.03], [2.0, 2.83, 17.04], [0.0, 1.42, 17.04], [-4.0, 11.28, 18.98], [1.98, 4.26, 19.0], [1.97, 2.8, 20.99], [-0.04, 1.44, 20.84], [3.92, 5.56, 22.69], [2.12, 3.97, 23.04], [-0.0, 5.24, 7.49], [-2.01, 4.08, 6.81], [-2.0, 2.85, 8.93], [-0.0, 7.09, 9.04], [0.0, 5.65, 11.05], [-2.0, 4.22, 11.01], [-2.0, 2.83, 13.03], [-0.0, 7.08, 13.03], [-0.0, 5.67, 15.03], [-2.0, 4.25, 15.03], [-2.0, 2.83, 17.04], [0.0, 7.08, 17.04], [-0.02, 5.7, 19.15], [-2.01, 4.22, 19.08], [-2.05, 2.83, 21.18], [-0.0, 7.0, 21.27], [0.09, 5.25, 23.21], [-2.13, 4.19, 23.24], [-5.84, 5.19, 43.59], [-1.07, 8.19, 43.34], [-4.58, 4.3, 42.97], [-2.77, 3.02, 43.04], [1.9, 6.09, 42.87], [0.37, 0.8, 42.44], [0.54, 7.06, 42.54], [-4.73, 4.41, 41.36], [-3.78, 10.11, 40.96], [0.3, 7.22, 40.92], [-0.77, 1.62, 40.43], [-3.47, 9.9, 39.35], [-3.58, 3.58, 39.31], [-2.14, 8.95, 39.13], [-6.8, 5.88, 38.83], [-0.5, 1.43, 38.85], [2.94, 5.37, 38.51], [-1.7, 2.29, 38.04], [-0.44, 7.7, 37.36], [-5.07, 4.63, 36.86], [-1.61, 8.57, 36.51], [-3.33, 9.77, 36.55], [0.06, 1.06, 36.31], [1.48, 6.4, 36.16], [-6.67, 5.74, 36.02], [-1.38, 8.38, 34.92], [-2.41, 2.75, 34.6], [-6.42, 5.58, 34.39], [2.62, 5.55, 34.07], [-2.66, 2.91, 32.96], [-2.53, 9.23, 32.83], [-3.96, 3.89, 32.68], [0.68, 6.94, 32.44], [2.39, 5.74, 32.48], [-1.07, 1.8, 32.13], [-4.45, 10.54, 31.63], [-5.71, 5.13, 30.94], [-1.06, 8.19, 30.41], [-4.52, 4.27, 30.1], [-2.82, 3.05, 30.11], [1.9, 6.19, 29.67], [0.44, 0.74, 29.84], [0.52, 7.1, 29.52], [-4.78, 4.48, 28.53], [-3.74, 10.09, 28.3], [0.22, 7.39, 27.92], [-1.74, 2.31, 25.92], [-3.51, 9.93, 26.67], [-3.79, 3.74, 26.33], [-2.23, 8.91, 26.35], [-6.82, 5.9, 26.14], [-0.47, 1.41, 25.5], [2.93, 5.42, 25.97], [-0.47, 1.23, 23.83], [-3.83, 8.02, 43.59], [-3.07, 5.36, 43.34], [-2.58, 7.14, 42.97], [-0.77, 5.85, 43.04], [-0.1, 3.26, 42.87], [2.37, 3.63, 42.44], [-1.47, 4.22, 42.54], [-2.73, 7.24, 41.36], [-5.78, 7.28, 40.96], [-1.7, 4.38, 40.92], [1.23, 4.45, 40.43], [-5.48, 7.07, 39.35], [-1.58, 6.41, 39.31], [-4.15, 6.12, 39.13], [-4.8, 8.71, 38.83], [1.5, 4.26, 38.85], [0.94, 2.53, 38.51], [0.3, 5.13, 38.04], [-2.45, 4.87, 37.36], [-3.07, 7.46, 36.86], [-3.61, 5.74, 36.51], [-5.33, 6.94, 36.55], [2.06, 3.9, 36.31], [-0.53, 3.57, 36.16], [-4.66, 8.57, 36.02], [-3.39, 5.55, 34.92], [-0.41, 5.58, 34.6], [-4.42, 8.41, 34.39], [0.61, 2.71, 34.07], [-0.65, 5.74, 32.96], [-4.53, 6.4, 32.83], [-1.95, 6.73, 32.68], [-1.33, 4.11, 32.44], [0.39, 2.9, 32.48], [0.94, 4.63, 32.13], [-6.45, 7.7, 31.63], [-3.71, 7.96, 30.94], [-3.05, 5.36, 30.45], [-2.52, 7.1, 30.12], [-0.77, 5.86, 30.0], [-0.2, 3.21, 29.69], [2.34, 3.64, 29.76], [-1.51, 4.22, 29.53], [-2.82, 7.27, 28.54], [-5.74, 7.25, 28.23], [-1.89, 4.4, 27.93], [0.99, 4.55, 27.48], [-5.52, 7.13, 26.6], [-1.63, 6.44, 26.58], [-4.16, 6.23, 26.19], [-4.9, 8.81, 26.16], [1.42, 4.37, 25.96], [0.92, 2.56, 25.8], [0.27, 5.41, 25.06]], "relaxed_positions_A": [[-4.01, 5.24, 7.49], [-2.01, 9.75, 6.81], [-2.0, 8.52, 8.93], [-4.01, 7.09, 9.04], [-4.01, 5.65, 11.05], [-2.0, 9.89, 11.01], [-2.0, 8.5, 13.03], [-4.01, 7.08, 13.03], [-4.01, 5.67, 15.03], [-6.01, 4.25, 15.03], [-2.0, 8.5, 17.04], [-4.01, 7.08, 17.04], [-3.98, 5.64, 19.0], [-1.98, 9.88, 19.08], [-1.94, 8.52, 21.17], [-3.97, 7.15, 20.94], [-4.07, 5.38, 22.54], [-2.05, 9.9, 23.22], [-4.01, 10.91, 7.49], [2.0, 4.08, 6.81], [2.0, 2.85, 8.93], [-0.0, 1.43, 9.04], [-4.01, 11.32, 11.05], [2.0, 4.22, 11.01], [2.0, 2.83, 13.03], [0.0, 1.42, 13.03], [0.0, 0.0, 15.03], [2.0, 4.25, 15.03], [2.0, 2.83, 17.04], [0.0, 1.42, 17.04], [-4.0, 11.29, 18.97], [1.98, 4.27, 19.01], [1.99, 2.8, 20.98], [-0.03, 1.45, 20.86], [3.94, 5.56, 22.71], [2.12, 3.98, 23.05], [-0.0, 5.24, 7.49], [-2.01, 4.08, 6.81], [-2.0, 2.85, 8.93], [-0.0, 7.09, 9.04], [0.0, 5.65, 11.05], [-2.0, 4.22, 11.01], [-2.0, 2.83, 13.03], [0.0, 7.08, 13.03], [0.0, 5.67, 15.03], [-2.0, 4.25, 15.03], [-2.0, 2.83, 17.04], [0.0, 7.08, 17.04], [-0.01, 5.7, 19.13], [-2.0, 4.22, 19.1], [-2.04, 2.83, 21.18], [0.01, 7.0, 21.28], [0.09, 5.28, 23.19], [-2.13, 4.19, 23.3], [-5.87, 5.21, 43.54], [-1.1, 8.21, 43.29], [-4.61, 4.33, 42.92], [-2.8, 3.04, 42.99], [1.87, 6.11, 42.81], [0.34, 0.82, 42.39], [0.51, 7.08, 42.49], [-4.76, 4.43, 41.31], [-3.8, 10.13, 40.91], [0.28, 7.24, 40.86], [-0.8, 1.64, 40.38], [-3.5, 9.92, 39.3], [-3.61, 3.6, 39.26], [-2.17, 8.97, 39.08], [-6.83, 5.9, 38.78], [-0.53, 1.45, 38.8], [2.91, 5.39, 38.46], [-1.73, 2.32, 37.99], [-0.47, 7.73, 37.31], [-5.1, 4.65, 36.81], [-1.64, 8.6, 36.46], [-3.36, 9.8, 36.5], [0.03, 1.09, 36.26], [1.45, 6.43, 36.11], [-6.7, 5.77, 35.97], [-1.41, 8.4, 34.87], [-2.44, 2.77, 34.55], [-6.45, 5.6, 34.34], [2.59, 5.57, 34.01], [-2.69, 2.93, 32.91], [-2.56, 9.26, 32.78], [-3.98, 3.92, 32.63], [0.65, 6.96, 32.39], [2.36, 5.76, 32.42], [-1.1, 1.82, 32.08], [-4.47, 10.56, 31.58], [-5.74, 5.15, 30.89], [-1.1, 8.22, 30.37], [-4.54, 4.29, 30.05], [-2.84, 3.07, 30.07], [1.88, 6.2, 29.66], [0.43, 0.76, 29.75], [0.49, 7.11, 29.49], [-4.78, 4.51, 28.48], [-3.74, 10.1, 28.3], [0.18, 7.36, 27.89], [-1.71, 2.35, 25.96], [-3.5, 9.93, 26.66], [-3.77, 3.73, 26.26], [-2.2, 8.92, 26.38], [-6.82, 5.9, 26.13], [-0.46, 1.42, 25.49], [2.92, 5.44, 26.0], [-0.52, 1.23, 23.83], [-3.86, 8.04, 43.54], [-3.1, 5.38, 43.29], [-2.61, 7.16, 42.92], [-0.8, 5.88, 42.99], [-0.13, 3.28, 42.81], [2.35, 3.66, 42.39], [-1.49, 4.25, 42.49], [-2.75, 7.26, 41.31], [-5.81, 7.3, 40.91], [-1.73, 4.41, 40.86], [1.2, 4.48, 40.38], [-5.51, 7.09, 39.3], [-1.6, 6.44, 39.26], [-4.17, 6.14, 39.08], [-4.83, 8.74, 38.78], [1.47, 4.29, 38.8], [0.91, 2.56, 38.46], [0.27, 5.15, 37.99], [-2.47, 4.9, 37.31], [-3.1, 7.49, 36.81], [-3.64, 5.76, 36.46], [-5.36, 6.96, 36.5], [2.03, 3.92, 36.26], [-0.56, 3.59, 36.11], [-4.69, 8.6, 35.97], [-3.42, 5.57, 34.87], [-0.44, 5.6, 34.55], [-4.45, 8.44, 34.34], [0.59, 2.74, 34.01], [-0.68, 5.77, 32.91], [-4.56, 6.42, 32.78], [-1.98, 6.75, 32.63], [-1.36, 4.13, 32.39], [0.36, 2.93, 32.42], [0.91, 4.65, 32.08], [-6.48, 7.73, 31.58], [-3.74, 7.98, 30.89], [-3.08, 5.38, 30.42], [-2.54, 7.12, 30.07], [-0.79, 5.88, 30.02], [-0.21, 3.24, 29.69], [2.33, 3.66, 29.66], [-1.53, 4.25, 29.51], [-2.83, 7.26, 28.5], [-5.75, 7.26, 28.22], [-1.88, 4.46, 27.91], [1.01, 4.5, 27.47], [-5.52, 7.14, 26.58], [-1.68, 6.47, 26.44], [-4.17, 6.23, 26.17], [-4.85, 8.81, 26.15], [1.42, 4.38, 25.92], [0.96, 2.56, 25.76], [0.27, 5.44, 25.06]], "largest_force_eV_per_A": 0.057}, "notes_on_the_results": {"warnings": ["In r²SCAN's narrower gaps the two crystals' bands overlap, so charge that passes between them may make the offsets too small.", "The joined cell has rearranged, moving an atom of O in SrV₂O₆ by 2.1 Å, and another search could end elsewhere."]}, "run_times": ["structure search with the learned potential PET-MAD and D3 (162 atoms): 411 s on 16 vCPUs (AMD EPYC).", "r²SCAN+rVV10 potentials and edges of a bulk crystal in our DFT code, 2 runs (2 to 36 atoms): 4 to 26 s each on 16 vCPUs (AMD EPYC, Intel Xeon).", "HSE06 band edges of a bulk crystal in our DFT code (2 atoms): 6 s on 16 vCPUs (AMD EPYC).", "HSE06 band edges of a bulk crystal in our DFT code (36 atoms): 17 s on 60 vCPUs (AMD EPYC).", "r²SCAN+rVV10 relaxation of a slab in our DFT code, 3 runs (54 to 162 atoms): 53 to 330 s each on 16 vCPUs (Intel Xeon).", "r²SCAN+rVV10 single point of a slab in our DFT code, 3 runs (54 to 162 atoms): 77 to 191 s each on 16 vCPUs (Intel Xeon)."]}